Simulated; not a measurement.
{"material": "I-43d Sc₄C₃(110) on P4mm BaTiO₃(110)", "family": "junctions of semiconductors and insulators", "design": {"substrate": "BaTiO3", "film": "Sc4C3", "fit": 1}, "method": "One abrupt interface between two stoichiometric slabs in vacuum, at 0 K, with the film strained to the substrate. Indices are on the axes of each space group's standard setting. Each crystal was relaxed beforehand in r²SCAN+rVV10 in VASP. The learned potential PET-MAD ranked its faces and endings, and with D3 chose the arrangement, and but for magnetic metals and some other magnets set the film's thinning and inner displacements and each slab's far face, which DFT holds as they are. r²SCAN+rVV10 in our DFT code (PAW, 480 eV, dipole correction) relaxed up to 6 Å on each side of the interface, and the same atoms of each slab alone, for up to three pairs of endings. The values are those of the pair with the highest work of separation less the cost of its two cuts, which is the potential's less what the bare slabs gain in DFT. Band edges are those of the unstrained bulk crystals in HSE06, plus any spin–orbit shift from r²SCAN in VASP, lined up by the atoms' potentials in each slab's middle, and followed to the interface along any field there.", "check_against_measurements": {"summary": "The valence offsets were compared with published measurements on 103 pairs, whatever face was measured, and the conduction offsets on 40, many of them derived from measured gaps. They were 0.91 and 0.93 eV off (root mean square). Half of the valence offsets were within 0.38 eV, but 19 missed by over 1 eV, and the worst by 3.9 eV. Sorted afterwards, those with a face that is said to be made neutral by a partly filled plane, or with a warning of a field, did no better than predicting no change, and those with a gap of over 6 eV were about 1.2 eV off. The work and the dipole are unchecked. About a fifth of the library was added after this comparison: most of its magnets, ordered alloys and semimetals, every crystal of over 24 atoms, and those with Pr, Nd or a noble gas.", "properties": {"valence offset": {"bar": "missed, with a mean error in a change of 0.92 eV, against a bar of 0.35 and 1.76 for predicting no change", "least_change_taken_as_resolved": "0.95 eV"}, "conduction offset": {"bar": "missed, with a mean error in a change of 0.70 eV, against a bar of 0.35 and 1.42 for predicting no change", "least_change_taken_as_resolved": "0.95 eV"}}}, "warnings": ["Nothing tests how far the two crystals would react in time, or whether this interface could be grown. Other faces, endings or oxygen contents can give very different values."], "caution": "Some of these results are doubtful; see the notes after them.", "substrate": {"formula": "BaTiO3", "space_group": "P4mm", "lattice_lengths_A": [3.976, 3.976, 4.038], "face": "(110)", "cells_in_the_ending": 1, "outer_planes_before_relaxing": "O, BaTiO at 1.4 Å, O₂ at 2.8 Å (the cut goes through a plane of O₂, and leaves it partly filled, with O)", "on_the_relaxed_bare_face": "each element's outermost atom lies at a depth of 0.0 Å for O, 1.0 Å for Ba and 1.2 Å for Ti", "hse06_gap_eV": 3.28, "r2scan_rvv10_gap_without_spin_orbit_coupling_eV": 2.21, "spin_orbit_coupling_included": true, "bare_ionisation_energy_eV": 6.91, "bare_electron_affinity_eV": 3.62}, "film": {"formula": "Sc4C3", "space_group": "I-43d", "lattice_lengths_A": [7.194, 7.194, 7.194], "face": "(110)", "cells_in_the_ending": 1, "outer_planes_before_relaxing": "Sc, ScC at 0.6 Å, C at 1.3 Å, ScC at 2.0 Å (the cut goes through a plane of Sc₂, and leaves it partly filled, with Sc)", "on_the_relaxed_bare_face": "each element's outermost atom lies at a depth of 0.0 Å for Sc and 0.9 Å for C", "note": "The lattice lengths are the unstrained crystal's, and the bare levels the strained film's.", "hse06_gap_eV": 0.97, "r2scan_rvv10_gap_without_spin_orbit_coupling_eV": 0.53, "spin_orbit_coupling_included": false, "bare_ionisation_energy_eV": 3.32, "bare_electron_affinity_eV": 2.35}, "fit": "2 cells of Sc₄C₃(110) on 3 of BaTiO₃(110), with [001] along [1-11], in 68.1 Å² and 231 atoms; the film is strained by −2.8% and −4.3% in the plane and +2.3% along its normal", "values": {"valence_offset_eV": 3.62, "conduction_offset_eV": 1.31, "work_of_separation_J_per_m2": 2.16, "shortest_distance_across_A": 2.08, "interface_dipole_eV": 0.03, "alignment": "a broken gap (type III), with the lower conduction edge in BaTiO₃ and the higher valence edge in Sc₄C₃"}, "standard_errors": {"valence_offset_eV": 0.2, "conduction_offset_eV": 0.2, "interface_dipole_eV": 0.2}, "definitions": {"valence_offset_eV": "The film's valence edge less the substrate's.", "conduction_offset_eV": "The film's conduction edge less the substrate's.", "work_of_separation_J_per_m2": "The energy to part the interface into two relaxed slabs, with the film still strained.", "shortest_distance_across_A": "The shortest distance between an atom of the substrate and one of the film.", "interface_dipole_eV": "How far joining raises the film's levels against the substrate's, from where a common vacuum level puts them.", "standard_errors": "Rough allowances for tied endings, a field in a slab, charge in r²SCAN's bands or a semimetal's gap on the k-mesh. They aren't statistical, and leave out the method's own error."}, "search": ["the learned potential PET-MAD, with D3's dispersion, relaxed 32 placings of 2 pairs of endings, and has a work of separation of 2.27 J/m² for this one", "BaTiO₃ ends, before relaxing and in one cell of its face, in O, BaTiO at 1.4 Å, O₂ at 2.8 Å (the cut goes through a plane of O₂, and leaves it partly filled, with O)", "Sc₄C₃ ends, before relaxing and in one cell of its face, in Sc, ScC at 0.6 Å, C at 1.3 Å, ScC at 2.0 Å (the cut goes through a plane of Sc₂, and leaves it partly filled, with Sc)"], "other_endings": ["in the same DFT with Sc₄C₃ ending in Sc, Sc at 0.5 Å, C at 1.1 Å, C at 1.8 Å (the cut goes through a plane of Sc₂, and leaves it partly filled, with Sc), which ranks 0.50 J/m² behind: valence offset +3.71 eV, conduction offset +1.39 eV, dipole −1.15 eV and work of separation 1.63 J/m², with a bare ionisation energy of 2.05 eV for Sc₄C₃ and Sc–O nearest across (its joined cell's furthest atom, of O, moved 1.11 Å; less sure, for a field in a slab, charge in r²SCAN's own bands, states deep in a bare slab's gap and a rearranged bare slab)"], "bonding": "shortest distance across 2.08 Å (Sc–O, the film's atom first); contacts within 1.17 times their covalent radii and 0.7 Å of both atoms' shortest: Sc–O 10.3 per nm² at 2.08–2.55 Å, C–Ba 1.5 per nm² at 3.20 Å", "structure": {"cell_A": [[4.038, 5.623, 0.0], [-8.076, 5.623, 0.0], [0.0, 0.0, 57.6]], "symbols": "O Ba Ti O O O Ba Ti O O O Ba Ti O O O Ba Ti O O O Ba Ti O O O Ba Ti O O O Ba Ti O O O Ba Ti O O O Ba Ti O O O Ba Ti O O O Ba Ti O O O Ba Ti O O O Ba Ti O O O Ba Ti O O O Ba Ti O O O Ba Ti O O O Ba Ti O O O Ba Ti O O O Ba Ti O O O Ba Ti O O O Ba Ti O O Sc Sc C C C Sc Sc Sc Sc C C C Sc Sc Sc Sc C C C Sc Sc Sc Sc C C C Sc Sc Sc Sc C C C Sc Sc Sc Sc C C C Sc Sc Sc Sc C C C Sc Sc Sc Sc C C C Sc Sc Sc Sc C C C Sc Sc Sc Sc C C C Sc Sc Sc Sc C C C Sc Sc Sc Sc C C C Sc Sc Sc Sc C C C Sc Sc Sc Sc C C C Sc Sc Sc Sc C C C Sc Sc Sc Sc C C C Sc Sc Sc Sc C C C Sc Sc Sc Sc C C C Sc Sc", "substrate_atoms": 105, "positions_from_the_learned_potential_A": [[-2.06, 7.02, 6.89], [-4.04, 5.62, 7.91], [-1.98, 8.22, 8.15], [-4.11, 2.93, 8.07], [-6.12, 4.35, 9.39], [-2.05, 7.08, 9.56], [-4.02, 8.41, 10.91], [-1.93, 5.54, 10.86], [-0.09, 5.61, 10.86], [-2.06, 7.03, 12.29], [-2.06, 9.84, 12.29], [-4.03, 5.62, 13.7], [-1.95, 8.43, 13.7], [-0.08, 8.43, 13.7], [-2.06, 9.84, 15.1], [-2.06, 7.03, 15.1], [-4.03, 8.43, 16.51], [-1.95, 5.62, 16.51], [-0.08, 5.62, 16.51], [-2.06, 7.03, 17.91], [-2.06, 9.84, 17.91], [-4.03, 5.62, 19.32], [-1.95, 8.43, 19.32], [-0.08, 8.43, 19.32], [-2.04, 9.83, 20.75], [-2.02, 7.03, 20.79], [-4.05, 8.42, 22.07], [-2.01, 5.68, 22.09], [-0.02, 5.64, 22.24], [-1.91, 7.07, 23.62], [-6.04, 4.22, 23.51], [-4.12, 5.5, 24.84], [-2.35, 8.32, 25.01], [-1.69, 9.61, 26.15], [-2.47, 7.0, 26.29], [-6.1, 7.02, 6.89], [-4.04, 11.24, 7.91], [-6.02, 8.22, 8.15], [-4.11, 8.55, 8.07], [1.96, 4.35, 9.39], [-6.09, 7.08, 9.56], [0.02, 2.79, 10.91], [-5.97, 5.54, 10.86], [-4.13, 5.61, 10.86], [-6.1, 7.03, 12.29], [1.97, 4.22, 12.29], [-8.06, 5.62, 13.7], [-5.99, 8.43, 13.7], [-4.12, 8.43, 13.7], [1.97, 4.22, 15.1], [-6.1, 7.03, 15.1], [0.01, 2.81, 16.51], [-5.99, 5.62, 16.51], [-4.12, 5.62, 16.51], [-6.1, 7.03, 17.91], [1.97, 4.22, 17.91], [-8.06, 5.62, 19.32], [-5.99, 8.43, 19.32], [-4.12, 8.43, 19.32], [1.99, 4.22, 20.82], [-6.09, 7.04, 20.78], [-0.01, 2.8, 22.06], [-6.16, 5.55, 22.12], [-3.98, 5.64, 22.22], [-6.15, 7.04, 23.61], [1.89, 4.31, 23.7], [-7.81, 5.62, 25.3], [-6.05, 8.42, 24.78], [-4.13, 8.63, 24.84], [-5.83, 7.42, 26.4], [1.97, 7.02, 6.89], [-0.0, 5.62, 7.91], [-1.98, 2.59, 8.15], [-0.07, 2.93, 8.07], [-2.08, 4.35, 9.39], [-2.05, 1.46, 9.56], [0.02, 8.41, 10.91], [2.1, 5.54, 10.86], [3.95, 5.61, 10.86], [1.97, 7.03, 12.29], [-2.06, 4.22, 12.29], [0.01, 5.62, 13.7], [-1.95, 2.81, 13.7], [-0.08, 2.81, 13.7], [-2.06, 4.22, 15.1], [1.97, 7.03, 15.1], [-4.03, 2.81, 16.51], [2.09, 5.62, 16.51], [3.95, 5.62, 16.51], [1.97, 7.03, 17.91], [-2.06, 4.22, 17.91], [0.01, 5.62, 19.32], [-1.95, 2.81, 19.32], [-0.08, 2.81, 19.32], [-2.02, 4.22, 20.83], [1.99, 7.04, 20.82], [-4.04, 2.83, 22.1], [2.0, 5.6, 22.14], [4.02, 5.6, 22.19], [-1.94, 1.4, 23.77], [-2.04, 4.19, 23.85], [-0.11, 5.71, 25.08], [-1.76, 2.75, 24.93], [0.06, 2.94, 25.46], [-3.09, 2.45, 26.19], [2.05, 6.66, 50.71], [-3.24, 10.5, 50.54], [-4.3, 8.66, 50.09], [0.78, 5.14, 49.57], [-0.28, 0.71, 49.25], [0.44, 2.83, 48.92], [-2.31, 1.99, 48.14], [2.65, 4.66, 48.4], [-0.42, 5.66, 47.8], [-3.01, 9.16, 47.33], [-6.25, 8.06, 47.08], [1.94, 5.72, 46.44], [-0.36, 1.47, 46.14], [-4.26, 9.63, 45.62], [0.78, 3.97, 45.73], [0.65, 7.07, 45.17], [-7.14, 5.71, 44.94], [-3.12, 8.13, 44.36], [1.96, 3.58, 43.82], [2.66, 5.67, 43.58], [-0.34, 4.74, 43.05], [-1.35, 7.55, 43.09], [-4.41, 8.48, 42.56], [0.94, 6.39, 42.33], [-4.14, 10.94, 41.78], [-2.1, 8.52, 41.2], [1.66, 4.25, 40.97], [-0.23, 6.78, 40.45], [-1.24, 1.16, 40.49], [-3.39, 9.88, 39.96], [-5.12, 8.52, 39.74], [0.91, 5.32, 39.16], [-0.06, 0.77, 38.61], [0.64, 2.85, 38.37], [-2.36, 1.93, 37.85], [2.69, 4.74, 37.88], [-0.37, 5.66, 37.36], [-3.09, 9.2, 37.12], [-6.16, 8.13, 36.57], [1.94, 5.71, 35.99], [-0.36, 1.44, 35.77], [-4.26, 9.59, 35.24], [0.78, 3.97, 35.28], [0.65, 7.07, 34.76], [-7.14, 5.71, 34.53], [-3.12, 8.13, 33.95], [1.96, 3.58, 33.4], [2.66, 5.64, 33.14], [-0.31, 4.72, 32.62], [-1.35, 7.55, 32.73], [-4.45, 8.52, 32.17], [0.96, 6.38, 31.9], [-4.13, 10.83, 31.32], [-2.11, 8.54, 30.82], [1.55, 4.24, 30.35], [-0.29, 6.75, 30.02], [-1.15, 1.25, 30.25], [-3.68, 9.96, 29.26], [-5.23, 8.44, 29.16], [0.45, 5.12, 28.55], [-0.12, 0.89, 28.29], [0.91, 2.77, 27.68], [1.74, 6.8, 27.77], [-4.0, 6.66, 50.71], [-1.22, 4.88, 50.54], [-2.28, 3.04, 50.09], [-5.28, 5.14, 49.57], [-2.3, 6.33, 49.25], [-1.58, 8.45, 48.92], [-4.33, 7.61, 48.14], [-3.41, 4.66, 48.4], [-6.48, 5.66, 47.8], [-0.99, 3.54, 47.33], [-0.2, 8.06, 47.08], [-4.11, 5.72, 46.44], [-2.38, 7.09, 46.14], [-2.24, 4.0, 45.62], [-5.28, 3.97, 45.73], [-5.41, 7.07, 45.17], [-1.09, 5.71, 44.94], [-1.11, 2.51, 44.36], [-4.1, 3.58, 43.82], [-3.4, 5.67, 43.58], [-6.4, 4.74, 43.05], [0.67, 1.93, 43.09], [-2.39, 2.85, 42.56], [-5.11, 6.39, 42.33], [-2.12, 5.31, 41.78], [-0.08, 2.9, 41.2], [-4.4, 4.25, 40.97], [-6.28, 6.78, 40.45], [-3.25, 6.78, 40.49], [-1.37, 4.26, 39.96], [-3.1, 2.9, 39.74], [-5.14, 5.32, 39.16], [-2.08, 6.39, 38.61], [-1.38, 8.48, 38.37], [-4.38, 7.55, 37.85], [-3.36, 4.74, 37.88], [-6.43, 5.66, 37.36], [-1.08, 3.58, 37.12], [-0.1, 8.13, 36.57], [-4.11, 5.71, 35.99], [-2.38, 7.07, 35.77], [-2.24, 3.97, 35.24], [-5.27, 3.97, 35.28], [-5.41, 7.07, 34.76], [-1.09, 5.71, 34.53], [-1.11, 2.51, 33.95], [-4.1, 3.58, 33.4], [-3.39, 5.66, 33.17], [-6.38, 4.74, 32.62], [0.7, 1.94, 32.7], [-2.37, 2.84, 32.2], [-5.08, 6.38, 31.86], [-2.13, 5.29, 31.32], [-0.13, 2.99, 30.95], [-4.31, 4.17, 30.55], [-6.24, 6.66, 29.94], [-3.35, 6.78, 30.24], [-1.43, 4.18, 29.46], [-2.93, 2.61, 29.31], [-4.4, 5.46, 28.74], [-1.91, 8.42, 29.43], [-4.59, 3.47, 27.8], [-4.15, 7.27, 27.57]], "relaxed_positions_A": [[-2.06, 7.02, 6.89], [-4.04, 5.62, 7.91], [-1.98, 8.22, 8.15], [-4.11, 2.93, 8.07], [-6.12, 4.35, 9.39], [-2.05, 7.08, 9.56], [-4.02, 8.41, 10.91], [-1.93, 5.54, 10.86], [-0.09, 5.61, 10.86], [-2.06, 7.03, 12.29], [-2.06, 9.84, 12.29], [-4.03, 5.62, 13.7], [-1.95, 8.43, 13.7], [-0.08, 8.43, 13.7], [-2.06, 9.84, 15.1], [-2.06, 7.03, 15.1], [-4.03, 8.43, 16.51], [-1.95, 5.62, 16.51], [-0.08, 5.62, 16.51], [-2.06, 7.03, 17.91], [-2.06, 9.84, 17.91], [-4.03, 5.62, 19.32], [-1.95, 8.43, 19.32], [-0.08, 8.43, 19.32], [-2.04, 9.84, 20.75], [-2.01, 7.03, 20.78], [-4.04, 8.43, 22.05], [-2.01, 5.69, 22.08], [-0.01, 5.63, 22.24], [-1.89, 7.08, 23.62], [-6.02, 4.23, 23.51], [-4.12, 5.55, 24.86], [-2.33, 8.34, 24.98], [-1.66, 9.62, 26.12], [-2.46, 7.04, 26.28], [-6.1, 7.02, 6.89], [-4.04, 11.24, 7.91], [-6.02, 8.22, 8.15], [-4.11, 8.55, 8.07], [1.96, 4.35, 9.39], [-6.09, 7.08, 9.56], [0.02, 2.79, 10.91], [-5.97, 5.54, 10.86], [-4.13, 5.61, 10.86], [-6.1, 7.03, 12.29], [1.97, 4.22, 12.29], [-8.06, 5.62, 13.7], [-5.99, 8.43, 13.7], [-4.12, 8.43, 13.7], [1.97, 4.22, 15.1], [-6.1, 7.03, 15.1], [0.01, 2.81, 16.51], [-5.99, 5.62, 16.51], [-4.12, 5.62, 16.51], [-6.1, 7.03, 17.91], [1.97, 4.22, 17.91], [-8.06, 5.62, 19.32], [-5.99, 8.43, 19.32], [-4.12, 8.43, 19.32], [1.99, 4.22, 20.83], [-6.09, 7.04, 20.78], [0.01, 2.81, 22.04], [-6.14, 5.55, 22.11], [-3.99, 5.65, 22.22], [-6.16, 7.06, 23.64], [1.88, 4.33, 23.78], [-7.81, 5.61, 25.3], [-6.04, 8.43, 24.8], [-4.12, 8.64, 24.78], [-5.75, 7.59, 26.47], [1.97, 7.02, 6.89], [-0.0, 5.62, 7.91], [-1.98, 2.59, 8.15], [-0.07, 2.93, 8.07], [-2.08, 4.35, 9.39], [-2.05, 1.46, 9.56], [0.02, 8.41, 10.91], [2.1, 5.54, 10.86], [3.95, 5.61, 10.86], [1.97, 7.03, 12.29], [-2.06, 4.22, 12.29], [0.01, 5.62, 13.7], [-1.95, 2.81, 13.7], [-0.08, 2.81, 13.7], [-2.06, 4.22, 15.1], [1.97, 7.03, 15.1], [-4.03, 2.81, 16.51], [2.09, 5.62, 16.51], [3.95, 5.62, 16.51], [1.97, 7.03, 17.91], [-2.06, 4.22, 17.91], [0.01, 5.62, 19.32], [-1.95, 2.81, 19.32], [-0.08, 2.81, 19.32], [-2.02, 4.22, 20.83], [2.0, 7.04, 20.84], [-4.05, 2.84, 22.08], [2.01, 5.61, 22.14], [4.01, 5.59, 22.21], [-1.92, 1.4, 23.79], [-2.06, 4.2, 23.88], [-0.11, 5.72, 25.08], [-1.75, 2.76, 24.93], [0.05, 2.92, 25.47], [-3.03, 2.42, 26.2], [2.0, 6.64, 50.79], [-3.3, 10.49, 50.62], [-4.35, 8.65, 50.17], [0.73, 5.12, 49.65], [-0.33, 0.69, 49.33], [0.38, 2.81, 49.0], [-2.37, 1.97, 48.22], [2.6, 4.64, 48.48], [-0.47, 5.65, 47.88], [-3.06, 9.15, 47.41], [-6.31, 8.04, 47.16], [1.89, 5.7, 46.52], [-0.41, 1.45, 46.22], [-4.32, 9.61, 45.7], [0.73, 3.96, 45.81], [0.59, 7.05, 45.25], [-7.2, 5.69, 45.02], [-3.18, 8.11, 44.44], [1.9, 3.56, 43.9], [2.6, 5.65, 43.66], [-0.39, 4.72, 43.13], [-1.4, 7.53, 43.17], [-4.46, 8.46, 42.64], [0.89, 6.38, 42.41], [-4.19, 10.92, 41.86], [-2.15, 8.51, 41.28], [1.61, 4.24, 41.05], [-0.28, 6.76, 40.53], [-1.29, 1.14, 40.57], [-3.44, 9.86, 40.04], [-5.18, 8.51, 39.82], [0.86, 5.3, 39.24], [-0.11, 0.75, 38.69], [0.58, 2.84, 38.45], [-2.41, 1.91, 37.93], [2.64, 4.72, 37.96], [-0.42, 5.65, 37.44], [-3.15, 9.19, 37.2], [-6.21, 8.11, 36.65], [1.89, 5.7, 36.07], [-0.41, 1.43, 35.85], [-4.32, 9.58, 35.32], [0.73, 3.95, 35.36], [0.59, 7.05, 34.84], [-7.2, 5.69, 34.61], [-3.18, 8.11, 34.03], [1.9, 3.56, 33.49], [2.6, 5.64, 33.21], [-0.36, 4.71, 32.68], [-1.4, 7.52, 32.78], [-4.5, 8.52, 32.24], [0.89, 6.37, 31.95], [-4.19, 10.87, 31.42], [-2.16, 8.53, 30.88], [1.52, 4.25, 30.41], [-0.36, 6.78, 30.05], [-1.18, 1.26, 30.31], [-3.65, 9.92, 29.42], [-5.23, 8.44, 29.3], [0.43, 5.05, 28.56], [-0.15, 0.89, 28.34], [0.91, 2.79, 27.76], [1.71, 6.78, 27.82], [-4.06, 6.64, 50.79], [-1.28, 4.86, 50.62], [-2.33, 3.03, 50.17], [-5.33, 5.12, 49.65], [-2.35, 6.31, 49.33], [-1.63, 8.44, 49.0], [-4.39, 7.6, 48.22], [-3.46, 4.64, 48.48], [-6.53, 5.65, 47.88], [-1.04, 3.52, 47.41], [-0.25, 8.04, 47.16], [-4.17, 5.7, 46.52], [-2.43, 7.07, 46.22], [-2.3, 3.99, 45.7], [-5.33, 3.96, 45.81], [-5.46, 7.05, 45.25], [-1.14, 5.69, 45.02], [-1.16, 2.49, 44.44], [-4.15, 3.56, 43.9], [-3.45, 5.65, 43.66], [-6.45, 4.72, 43.13], [0.62, 1.91, 43.17], [-2.44, 2.84, 42.64], [-5.17, 6.38, 42.41], [-2.17, 5.3, 41.86], [-0.13, 2.88, 41.28], [-4.45, 4.24, 41.05], [-6.34, 6.76, 40.53], [-3.31, 6.77, 40.57], [-1.42, 4.24, 40.04], [-3.16, 2.88, 39.82], [-5.2, 5.3, 39.24], [-2.13, 6.37, 38.69], [-1.43, 8.46, 38.45], [-4.43, 7.53, 37.93], [-3.42, 4.72, 37.96], [-6.48, 5.65, 37.44], [-1.13, 3.56, 37.2], [-0.15, 8.11, 36.65], [-4.17, 5.7, 36.07], [-2.43, 7.05, 35.85], [-2.3, 3.95, 35.32], [-5.33, 3.95, 35.36], [-5.46, 7.05, 34.84], [-1.14, 5.69, 34.61], [-1.16, 2.49, 34.03], [-4.15, 3.56, 33.49], [-3.45, 5.64, 33.25], [-6.43, 4.72, 32.67], [0.65, 1.92, 32.76], [-2.43, 2.83, 32.27], [-5.15, 6.38, 31.96], [-2.19, 5.26, 31.4], [-0.16, 2.99, 31.01], [-4.38, 4.14, 30.6], [-6.26, 6.66, 29.98], [-3.39, 6.74, 30.35], [-1.47, 4.17, 29.53], [-2.96, 2.58, 29.33], [-4.51, 5.47, 28.82], [-2.01, 8.3, 29.39], [-4.67, 3.47, 27.85], [-4.06, 7.31, 27.71]], "largest_force_eV_per_A": 0.054}, "notes_on_the_results": {"warnings": ["The slab of BaTiO₃ carries a field, by which its levels are put 0.32 eV lower at the interface than in its middle. The values are less sure for that.", "BaTiO₃'s bare levels, and so the dipole, are those of its partly filled plane, and may be far from a real surface's. So may the line-up, where the crystals hardly bond.", "Alone, the slab of Sc₄C₃ carries a field, by which its bare levels were moved 0.30 eV.", "Alone, the slab of Sc₄C₃ has states deep in its gap, as a face that isn't fully reconstructed does. Its bare levels, the dipole and the work may therefore be far from a real surface's, and so may the line-up where the crystals hardly bond.", "In r²SCAN's narrower gaps the two crystals' bands overlap, so charge that passes between them may make the offsets too small.", "The joined cell has rearranged, moving an atom of O in BaTiO₃ by 2.3 Å and an atom of C in Sc₄C₃ by 2.2 Å, and another search could end elsewhere.", "Alone, the slab of Sc₄C₃ has rearranged, moving an atom of C by 2.3 Å, much as in the joined cell. Its bare levels are that slab's, and the work is measured against it."]}, "run_times": ["structure search with the learned potential PET-MAD and D3 (231 atoms): 862 s on 16 vCPUs (AMD EPYC).", "r²SCAN+rVV10 potentials and edges of a bulk crystal in our DFT code, 2 runs (5 to 14 atoms): 7 to 11 s each on 16 vCPUs (Intel Xeon).", "HSE06 band edges of a bulk crystal in our DFT code, 2 runs (5 to 14 atoms): 14 s each on 16 vCPUs (AMD EPYC, Intel Xeon).", "r²SCAN+rVV10 relaxation of a slab in our DFT code, 5 runs (105 to 231 atoms): 70 to 882 s each on 16 vCPUs (AMD EPYC, Intel Xeon).", "r²SCAN+rVV10 single point of a slab in our DFT code, 4 runs (105 to 231 atoms): 49 to 404 s each on 16 vCPUs (AMD EPYC).", "r²SCAN+rVV10 single point of a slab in our DFT code (231 atoms): 2,514 s on 16 vCPUs (AMD EPYC)."]}